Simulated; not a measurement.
{"property": "local vibrational modes of a defect", "host": "zinc-blende GaAs", "formula": "GaAs", "defect": "Si on a site of Ga paired with a vacancy of Ga", "symbol": "Si_Ga–v_Ga", "charge": "0", "space_group_of_the_host": "F-43m", "series": ["Local modes of Si on a site of Ga paired with another defect, in zinc-blende GaAs", "Local modes of Si_Ga–v_Ga in zinc-blende GaAs, by charge", "Local modes of Si_Ga–v_Ga(0) across hosts"], "method": "Every value is calculated by DFT, and not measured, in the plane-wave PAW program VASP 6.6.1, and is in the meta-GGA r²SCAN unless it's under another method's name. The cell has 64 sites, on the lattice of r²SCAN in our DFT code, with a shifted 2×2×2 k-mesh, a cutoff of 500 eV and the PAW files As_GW, Ga_d_GW and Si. Each run began with a rough one in PBEsol. The form and spin that it starts from were the lowest at this charge in HSE06, in a search of many sites, shapes and spins in our DFT code, on an earlier build, in which this charge is stable for some Fermi levels. That leaves out states whose carrier spreads into the host's bands. Such a search misses a lower form in about 4% of cases. r²SCAN relaxed that start, and moved the light atom (Si#1) by ±0.02 Å along three axes. The other force constants began as the perfect supercell's in r²SCAN, with guessed springs for new bonds. Those that a local mode needs were then calculated, by further moves along it, until at least 95% of it lay along calculated moves. That analysis is by our own code. To compare methods, r²SCAN, the screened hybrid HSE06 and the GGAs PBEsol and RPBE were each set to relax the defect in a cell of 64 sites with one k-point, and to move it there along the highest of those modes, up to three (only the highest of a degenerate set), allowing for a small change in their shape. All keep that one lattice. Each method's own would change its values. There is no dispersion term, spin–orbit coupling, temperature or zero-point expansion of the lattice.", "lab_check": "For modes of heavier atoms, r²SCAN passed a check against 45 measured lines in semiconductors, with none in an oxide. It found no mode for one. Its harmonic values of the rest were 2.0% off on average and 9% at worst, and its changes between defects in one host were 8% off, with the right sign in 269 of the 270 that were over 3%. HSE06 was about 2% off, and PBEsol and RPBE 3 to 4% too low. Over both H and heavier atoms, 45 isotope shifts were 4.6% off. Most of the measured lines were read in abstracts, reviews and tables, and no mode in a gap of the host's bands was among them.", "known_error": "No larger cell was tried in this host. In silicon, a cell of this size with this k-mesh mostly gave wavenumbers up to 3% lower than one of 216 sites, and another structure for H beside Pt or Ag. Harder PAW files at 950 eV changed 115 defects' modes by 0.5% on average and 7% at most. Moving every atom changed three defects' by at most 0.2%. A mode near a band's edge can count as local in one cell and not in another, and one can be missed if it's weakly localised, above all in a gap, or if it lies mostly on a displaced neighbour. Under 1,000 cm⁻¹ HSE06's values, which come from its forces, are now and then rough. ", "definitions": "A local mode here lies outside the perfect crystal's phonon bands (over 1% above their top, or in a gap and 2.5% clear of them), and has at least 30% of its kinetic energy on the light atoms and their neighbours. The defect's other atoms may have modes of their own, which are given apart, and only where they were calculated and lie over 2% above the bands. The point group is that of the atoms within about 3 Å of the defect, to 0.05 Å. Modes that it makes degenerate are given as one, at their mean, since the cell's shape and its k-points can split them, and can lower the point group too. Wavenumbers are harmonic unless they're called anharmonic, and are for each element's commonest isotope. Whether a mode shows in infrared absorption or Raman scattering isn't calculated. A light atom's force constants and own wavenumbers are with every other atom held, along its three principal axes, and aren't lines of a spectrum. Its quartiles are those of the wavenumbers among which its kinetic energy along that axis is shared once all atoms move. Inside the host's bands these are rough, since they rest mostly on the perfect crystal's force constants, and are no sharp lines. A small v is a vacancy.", "notes": ["In the search another spin lay within about 0.1 eV, so its spin is undecided."], "structure_in_r²SCAN": {"shape": "One Si lies on a 4-fold site of Ga, with 4 As at 2.37 to 2.41 Å. A 4-fold site of Ga is empty, 3.98 Å from the Si.", "point_group": "Cs", "atoms_Å": {"Si#1": "0.000 0.000 0.000", "As#2": "1.450 -1.194 -1.450", "As#3": "-1.392 1.419 -1.359", "As#4": "1.359 1.420 1.392", "As#5": "-1.416 -1.340 1.416"}, "largest_force_left_eV/Å": 0.006}, "electrons_in_r²SCAN": {"net_spin_μB": 2, "moments_in_the_atoms'_spheres_μB": {"As#2": 0.1}, "least_gap_within_one_spin_at_the_k_point_eV": 0.36, "energies_of_other_net_spins_above_it_unrelaxed_with_64_sites_and_one_k_point_eV": {"0 μB, with every electron paired (opposed spins weren't tried, and may lie lower)": 0.09, "4 μB": 1.78}}, "top_of_the_host's_phonon_bands_in_r²SCAN": "285 cm⁻¹, from the force constants of a perfect cell of 216 sites. Those lack the long-range field of the longest longitudinal optical waves, which may lie higher, or in a gap. Without that field a gap among the optical bands can also close, and a mode in it then isn't listed.", "local_modes": [{"r²SCAN_wavenumber_cm⁻¹": 375, "degeneracy": 1, "lies": "32% above the host's phonon bands", "shares_of_its_kinetic_energy": {"Si#1": 0.82, "As#2": 0.11, "As#5": 0.05}, "moves_for_a_longest_of_1": {"Si#1": "-0.70 0.12 0.70", "As#2": "0.14 -0.10 -0.14", "As#3": "0.04 -0.01 -0.03", "As#4": "0.03 -0.02 -0.04", "As#5": "0.10 0.06 -0.10"}, "changes_of_bonds_with_those_moves": {"Si#1–As#2": 1.14, "Si#1–As#5": -0.9}, "direction_of_Si#1's_move": "7° from a ⟨110⟩ direction", "isotopes_in_r²SCAN": [{"change": "³⁰Si in place of ²⁸Si at Si#1", "wavenumber_cm⁻¹": 365, "shift_cm⁻¹": -10.4}], "by_method_with_64_sites_and_one_k_point_cm⁻¹": {"r²SCAN": 373, "HSE06": 383, "PBEsol": 371, "RPBE": 378}, "methods'_range_as_%_of_their_mean": 3.3}, {"r²SCAN_wavenumber_cm⁻¹": 361, "degeneracy": 1, "lies": "27% above the host's phonon bands", "shares_of_its_kinetic_energy": {"Si#1": 0.81, "As#3": 0.08, "As#4": 0.08}, "moves_for_a_longest_of_1": {"Si#1": "0.71 -0.01 0.71", "As#2": "-0.04 0.00 -0.04", "As#3": "-0.12 0.09 -0.12", "As#4": "-0.11 -0.09 -0.12", "As#5": "-0.04 0.00 -0.04"}, "changes_of_bonds_with_those_moves": {"Si#1–As#3": 1.0, "Si#1–As#4": -0.99}, "direction_of_Si#1's_move": "0° from a ⟨110⟩ direction", "isotopes_in_r²SCAN": [{"change": "³⁰Si in place of ²⁸Si at Si#1", "wavenumber_cm⁻¹": 351, "shift_cm⁻¹": -9.9}], "by_method_with_64_sites_and_one_k_point_cm⁻¹": {"r²SCAN": 365, "HSE06": 373, "PBEsol": 355, "RPBE": 364}, "methods'_range_as_%_of_their_mean": 4.9}, {"r²SCAN_wavenumber_cm⁻¹": 354, "degeneracy": 1, "lies": "24% above the host's phonon bands", "shares_of_its_kinetic_energy": {"Si#1": 0.81, "As#5": 0.06, "As#4": 0.05, "As#3": 0.05}, "moves_for_a_longest_of_1": {"Si#1": "0.09 0.99 -0.08", "As#2": "0.05 -0.06 -0.05", "As#3": "0.06 -0.12 0.06", "As#4": "-0.06 -0.13 -0.06", "As#5": "-0.09 -0.12 0.09"}, "changes_of_bonds_with_those_moves": {"Si#1–As#2": 0.48, "Si#1–As#3": -0.72, "Si#1–As#4": -0.73, "Si#1–As#5": 0.82}, "direction_of_Si#1's_move": "7° from a ⟨100⟩ direction", "isotopes_in_r²SCAN": [{"change": "³⁰Si in place of ²⁸Si at Si#1", "wavenumber_cm⁻¹": 344, "shift_cm⁻¹": -9.6}], "by_method_with_64_sites_and_one_k_point_cm⁻¹": {"r²SCAN": 354, "HSE06": 364, "PBEsol": 347, "RPBE": 354}, "methods'_range_as_%_of_their_mean": 5.0}], "light_atoms_in_r²SCAN": [{"atom": "Si#1", "neighbours_Å": {"As#2": 2.373, "As#3": 2.408, "As#4": 2.409, "As#5": 2.409}, "principal_axes": [{"axis": "-0.70 0.12 0.70", "force_constant_eV/Å²": 12.2, "own_wavenumber_cm⁻¹": 344, "quartiles_cm⁻¹": [380, 380, 380]}, {"axis": "0.70 -0.01 0.71", "force_constant_eV/Å²": 11.3, "own_wavenumber_cm⁻¹": 331, "quartiles_cm⁻¹": [360, 360, 360]}, {"axis": "-0.09 -0.99 0.07", "force_constant_eV/Å²": 10.8, "own_wavenumber_cm⁻¹": 323, "quartiles_cm⁻¹": [350, 350, 350]}]}], "bonds_by_method_with_64_sites_and_one_k_point_Å": {"mean from Si#1 to As#2, As#3, As#4 and As#5": {"r²SCAN": 2.4, "HSE06": 2.397, "PBEsol": 2.408, "RPBE": 2.401}}, "host_crystal": {"primitive_cell_Å": ["2.8340 -2.8341 0.0000", "-2.8340 0.0000 -2.8340", "2.8340 2.8341 0.0000"], "supercell_matrices": {"64 sites": [[2, 4, 2], [2, 0, 2], [2, 0, -2]]}}, "run_times": ["r²SCAN relaxation, force constants and local modes, in VASP, in the small cell, on a 2×2×2 k-mesh (63 atoms): 5,135 s on 32 vCPUs (Intel Xeon).", "r²SCAN relaxation and displacements, in VASP, in the small cell (63 atoms): 2,231 s on 32 vCPUs (Intel Xeon).", "HSE06 relaxation and displacements, in VASP, in the small cell (63 atoms): 5,107 s on 32 vCPUs (AMD EPYC).", "PBEsol relaxation and displacements, in VASP, in the small cell (63 atoms): 685 s on 32 vCPUs (AMD EPYC).", "RPBE relaxation and displacements, in VASP, in the small cell (63 atoms): 871 s on 32 vCPUs (AMD EPYC).", "r²SCAN single point at another spin, in VASP, in the small cell (63 atoms): 146 s on 16 vCPUs (AMD EPYC).", "r²SCAN single point at another spin, in VASP, in the small cell (63 atoms): 167 s on 32 vCPUs (AMD EPYC)."]}